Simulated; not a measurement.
{"formula": "Cs2TiSb2", "space_group": "Ibam", "property": "orbital make-up of the electronic states", "method": {"name": "r²SCAN+rVV10, with Löwdin's projections of the states", "program": "our DFT code", "known_error": "In our tests on 61 crystals, our DFT code and VASP agreed within 0.05 eV on a centre and 1 point on a share nine times in ten, but another choice of orbitals often changes a share by 10 to 60% of itself, and typically moves a centre by 0.1 eV, or by 0.3 for an early metal's d and 0.7 for a metal's p."}, "notes": ["Our DFT code projects the states on free atoms' orbitals, made orthogonal by Löwdin's method, and our own script averages over energy, so counts and shares are approximate.", "A shell's centre is the mean energy of the middle 80% of its filled states, over all its element's atoms, and its marks are the means around their 10% and 90% points. Its count includes its share of the bonds, so a formally empty shell has one too.", "Energies are from the valence-band top, and states are counted down to −17 eV. A shell may have gaps between its marks, so its centre is a mean and needn't be a level. Weight in a distant band can pull a mark far out, and the centre too.", "The shares of the highest filled and the lowest empty state are means over any states that are degenerate with them. Those within 0.3 eV can differ, since a flatter band nearby can outweigh that state.", "The rest of the states lies in shells that aren't named, such as most elements' outer s, or in no orbital, as between the atoms. Most metals' empty p shells aren't projected on, so their neighbours' counts and shares take in part of that weight.", "The empty d shell of Cs isn't projected on, so the other atoms' shares take in part of that weight.", "These states are calculated without spin–orbit coupling, which would split Cs 5p and Sb 5p."], "caution": "The crystal's structure or ground state is in some doubt; see the notes after the results.", "structure": {"cell": {"a": 8.076, "b": 15.358, "c": 7.048}, "sites": [["Cs", "8j", 0.1522, 0.3492, 0], ["Ti", "4a", 0, 0, 0.25], ["Sb", "8j", 0.1717, 0.0962, 0]], "relaxed_in": "r²SCAN+rVV10", "starting_structure": "a guess, made by putting other elements into a known structure and scaling its cell"}, "values": {"filled_shells": {"Cs 5p": {"electrons_per_atom": 6.0, "centre_eV": -9.72, "lower_mark_eV": -10.1, "upper_mark_eV": -9.3}, "Ti 3d": {"electrons_per_atom": 2.7, "centre_eV": -1.62, "lower_mark_eV": -4.0, "upper_mark_eV": -1.1}, "Sb 5s": {"electrons_per_atom": 1.7, "centre_eV": -8.57, "lower_mark_eV": -9.7, "upper_mark_eV": -7.8}, "Sb 5p": {"electrons_per_atom": 4.2, "centre_eV": -1.71, "lower_mark_eV": -2.8, "upper_mark_eV": -1.0}}, "shares_within_0.3_eV_of_the_valence_band_top_percent": {"Sb 5p": 84, "Ti 3d": 11, "the rest": 5}, "shares_within_0.3_eV_of_the_conduction_band_bottom_percent": {"Ti 3d": 85, "Sb 5p": 6, "Sb 5s": 1, "the rest": 8}, "shares_of_the_highest_filled_state_percent": {"Sb 5p": 84, "Ti 3d": 12, "the rest": 4}, "shares_of_the_lowest_empty_state_percent": {"Ti 3d": 86, "Sb 5s": 1, "Sb 5p": 1, "the rest": 13}}, "ground_state": {"method": "r²SCAN+rVV10", "program": "our DFT code", "energy_above_hull_meV_per_atom": 1, "magnetic_order": "none"}, "notes_on_the_results": {"notes": ["The highest energy at which Cs 5p holds most of the states is −9.45 eV, and the next band begins 0.25 eV above that.", "The remaining notes are on the crystal's structure and ground state.", "In r²SCAN+rVV10, a gap as narrow as this crystal's is often half the real one, or less."]}, "run_times": {"this_property": ["Our DFT code, r²SCAN+rVV10 single point with density of states (10 atoms, 5×5×5 k-mesh, 9×9×9 k-mesh for the density of states): 79 s on 16 vCPUs (Intel Xeon)."]}}